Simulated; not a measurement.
{"material": "P6₃mc MoN(10-10) on Cmcm InVO₄(011)", "family": "metals on semiconductors and insulators", "design": {"substrate": "InVO4", "film": "MoN", "fit": 1}, "method": "One abrupt interface between two stoichiometric slabs in vacuum, at 0 K, with the film strained to the substrate. Each crystal was relaxed beforehand in r²SCAN+rVV10 in VASP. The learned potential PET-MAD ranked its faces and endings, and with D3 chose the arrangement, and but for a ferromagnet set the film's thinning and inner displacements and each slab's far face, which DFT holds as they are. r²SCAN+rVV10 in our DFT code (PAW, 480 eV, dipole correction) relaxed up to 6 Å on each side of the interface, and the same atoms of each slab alone, for up to three pairs of endings. The values are those of the pair with the highest work of separation less what its two cuts cost in the potential. Band edges are those of the unstrained bulk crystals in HSE06, plus any spin–orbit shift from r²SCAN in VASP, lined up by the atoms' potentials in each slab's middle, and followed to the interface along any field there.", "check_against_measurements": {"summary": "The barriers were compared with published measurements on 249 pairs, whatever face was measured and with a pair's two barriers related by its measured gap, and were 0.45 eV off for electrons and 0.53 for holes (root mean square), with the largest misses on wide gaps. Their differences between two substrates under one metal beat predicting none, though for electrons only narrowly without the gaps of over 5 eV, but those between two metals on one substrate didn't: they were 0.44 eV off against 0.38, though 70% of those measured at 0.2 eV or more had the right sign. The works were compared with those of 62 pairs, mostly from liquid drops on ceramics or glass and then raised by 28% (the median by which the solid metals' calculated surface energies exceed their liquids' measured surface tensions), and were 0.76 J/m² too high on average, most of all on nitrides, SiC and diamond, and their differences were worse than predicting none (1.04 against 0.54 J/m²). The dipole is unchecked. Where two metals' barriers were calculated to differ by 0.65 eV or more, the measured difference was typically a third of that, so a ranking of metals is the calculation's, and may not hold in real contacts. The 25 electron barriers that were calculated at 0.6 eV or less, with 1.5 eV or more for holes, were 0.5 eV too low on average. About a fifth of the library was added after this comparison: most of its magnets, ordered alloys and semimetals, every crystal of over 24 atoms, and those with Pr, Nd or a noble gas. Eleven electron barriers with those metals, seven of them Cr's, were then 0.77 eV off, or 0.43 without Cr on BN, which was 2.2 eV too low. Three more were stopped unfinished.", "properties": {"electron barrier": {"bar": "missed, with an error in a change of substrate of 0.63 eV, against a bar of 0.40 and 1.31 for predicting no change", "least_change_taken_as_resolved": "0.65 eV"}, "hole barrier": {"bar": "missed, with an error in a change of substrate of 0.80 eV, against a bar of 0.40 and 1.71 for predicting no change", "least_change_taken_as_resolved": "0.8 eV"}}, "failed": {"a barrier's change between two metals on one substrate": "an error of 0.44 eV, against a bar of 0.40 and 0.38 for predicting no change", "work of separation": "an error in a change of 1.04 J/m², against a bar of 0.45 and 0.54 for predicting no change"}}, "known_limit": "An outer plane is only partly filled on InVO₄(011) (which keeps O₄ of a plane of O₆). Such a face's bare levels may be far from a real surface's, and so may the line-up where the crystals hardly bond. Against measurements of liquid metals on crystals with a gap, this method's works of separation did worse than predicting no change. They are those of ideal, clean faces, and can be many times the measured ones, above all on diamond, SiC and nitrides. Where a line on other endings gives only their values, their warnings weren't printed. Such an ending may have a field, charge in its bands, next to no gap or rearranged atoms, as about half of those in a test of junctions did.", "warnings": ["Nothing tests whether the two crystals would react, or whether this interface could be grown. Other faces, endings or oxygen contents can give very different values."], "caution": "Some of these results are doubtful; see the notes after them.", "substrate": {"formula": "InVO4", "space_group": "Cmcm", "lattice_lengths_A": [5.751, 8.446, 6.621], "face": "(011)", "cells_in_the_ending": 1, "outer_planes_before_relaxing": "O₄, V at 0.6 Å, In₂ at 1.2 Å, V at 1.8 Å", "hse06_gap_eV": 4.65, "spin_orbit_coupling_included": true, "bare_ionisation_energy_eV": 9.04, "bare_electron_affinity_eV": 4.39}, "film": {"formula": "MoN", "space_group": "P6_3mc", "lattice_lengths_A": [5.733, 5.733, 5.637], "face": "(10-10)", "cells_in_the_ending": 1, "outer_planes_before_relaxing": "N₂, Mo₄ at 0.8 Å, N₂ at 1.7 Å, N₂ at 2.5 Å", "bare_work_function_eV": 4.83}, "fit": "2 cells of MoN(10-10) on 1 of InVO₄(011), with [1-210] along [100], in 61.7 Å² and 180 atoms; the film is strained by +0.3% and −4.8% in the plane and +3.3% along its normal", "values": {"electron_barrier_eV": 0.8, "hole_barrier_eV": 3.85, "work_of_separation_J_per_m2": 1.67, "shortest_distance_across_A": 2.0, "interface_dipole_eV": -0.36}, "standard_errors": {}, "definitions": {"electron_barrier_eV": "The substrate's conduction edge less the Fermi level.", "hole_barrier_eV": "The Fermi level less the substrate's valence edge.", "work_of_separation_J_per_m2": "The energy to part the interface into two relaxed slabs, with the film still strained.", "shortest_distance_across_A": "The shortest distance between an atom of the substrate and one of the film.", "interface_dipole_eV": "How far joining raises the film's levels against the substrate's, from where a common vacuum level puts them."}, "search": ["the learned potential PET-MAD, with D3's dispersion, relaxed 32 placings of 2 pairs of endings, and has a work of separation of 1.75 J/m² for this one", "InVO₄ ends, before relaxing and in one cell of its face, in O₄, V at 0.6 Å, In₂ at 1.2 Å, V at 1.8 Å", "MoN ends, before relaxing and in one cell of its face, in N₂, Mo₄ at 0.8 Å, N₂ at 1.7 Å, N₂ at 2.5 Å"], "other_endings": ["in the same DFT with MoN ending in another arrangement of the same planes, which ranks 0.00 J/m² behind: electron barrier 0.79 eV, hole barrier 3.85 eV, dipole −0.35 eV and work of separation 1.67 J/m²", "another pair of endings ties with the first, in this ranking or in the potential's alone, so its values could have come first"], "bonding": "shortest distance across 2.00 Å (Mo–O, the film's atom first); contacts within 1.17 times their covalent radii and 0.7 Å of both atoms' shortest: Mo–O 9.7 per nm² at 2.00–2.20 Å, N–In 3.2 per nm² at 2.16 Å", "structure": {"cell_A": [[5.751, 0.0, 0.0], [0.0, 10.732, 0.0], [0.0, 0.0, 48.0]], "symbols": "O O O O V In In V O O O O O O O O V In In V O O O O O O O O V In In V O O O O O O O O V In In V O O O O O O O O V In In V O O O O O O O O V In In V O O O O O O O O V In In V O O O O N N Mo Mo Mo Mo N N N N Mo Mo Mo Mo N N N N Mo Mo Mo Mo N N N N Mo Mo Mo Mo N N N N Mo Mo Mo Mo N N N N Mo Mo Mo Mo N N N N Mo Mo Mo Mo N N N N Mo Mo Mo Mo N N N N Mo Mo Mo Mo N N N N Mo Mo Mo Mo N N N N Mo Mo Mo Mo N N N N Mo Mo Mo Mo N N", "substrate_atoms": 84, "positions_from_the_learned_potential_A": [[4.36, 2.77, 7.43], [1.38, 2.78, 7.43], [0.0, 0.24, 7.34], [5.75, 5.44, 7.26], [5.75, 1.93, 7.93], [2.87, 3.68, 8.53], [0.0, 9.44, 8.59], [5.75, 5.78, 8.8], [5.75, 1.92, 9.61], [5.74, 7.51, 8.98], [1.52, 5.1, 9.51], [4.23, 5.1, 9.51], [1.41, 10.14, 10.03], [4.34, 10.14, 10.03], [2.87, 7.79, 10.06], [2.87, 2.27, 10.12], [2.88, 9.35, 10.61], [5.75, 0.58, 11.2], [2.87, 5.9, 11.04], [2.87, 2.47, 11.75], [2.88, 9.43, 12.26], [2.87, 4.08, 12.13], [4.34, 1.71, 12.38], [1.4, 1.71, 12.38], [4.27, 6.75, 12.54], [1.48, 6.75, 12.55], [0.0, 4.41, 12.69], [0.0, 9.78, 12.69], [0.0, 5.99, 13.18], [2.88, 7.93, 13.76], [0.0, 2.56, 13.76], [0.0, 9.87, 14.35], [0.0, 6.09, 14.84], [0.0, 0.72, 14.84], [1.48, 9.09, 14.95], [4.28, 9.09, 14.95], [1.4, 3.44, 15.18], [4.35, 3.44, 15.18], [2.88, 1.08, 15.29], [2.88, 6.44, 15.29], [2.88, 2.67, 15.78], [0.0, 4.61, 16.37], [2.88, 9.97, 16.37], [2.88, 6.54, 16.95], [2.88, 2.77, 17.45], [2.88, 8.13, 17.45], [4.35, 5.77, 17.56], [1.4, 5.77, 17.56], [4.28, 0.12, 17.78], [1.48, 0.12, 17.78], [0.0, 8.49, 17.89], [0.0, 3.12, 17.9], [0.0, 10.08, 18.39], [2.88, 1.28, 18.97], [0.0, 6.65, 18.97], [0.0, 3.22, 19.56], [0.01, 10.24, 20.06], [0.04, 4.8, 20.07], [1.46, 2.41, 20.19], [4.26, 2.47, 20.2], [1.42, 7.48, 20.45], [4.35, 7.51, 20.43], [2.96, 5.11, 20.66], [2.93, 10.59, 20.59], [2.9, 6.73, 21.07], [0.02, 8.78, 21.51], [2.82, 3.26, 21.57], [2.9, 10.67, 22.24], [2.92, 6.81, 22.73], [2.97, 1.53, 22.76], [4.35, 9.86, 22.87], [1.37, 9.98, 22.76], [4.78, 4.32, 23.94], [1.83, 4.08, 23.29], [0.07, 1.89, 23.3], [5.67, 7.31, 23.0], [0.41, 3.32, 24.07], [3.08, 5.5, 24.39], [5.72, 0.01, 24.25], [0.0, 7.45, 24.65], [0.91, 2.75, 25.68], [0.69, 8.92, 25.2], [1.32, 6.45, 25.12], [4.13, 7.31, 25.4], [1.13, 8.15, 40.74], [4.0, 7.92, 40.73], [5.59, 6.72, 40.13], [2.42, 6.73, 40.04], [2.67, 9.33, 39.91], [5.33, 3.98, 39.92], [1.12, 5.31, 39.19], [4.0, 5.43, 39.17], [2.55, 7.92, 38.34], [5.44, 7.8, 38.37], [4.06, 3.94, 37.65], [1.04, 3.93, 37.62], [1.18, 6.59, 37.37], [3.93, 6.6, 37.35], [2.56, 5.11, 36.62], [5.43, 5.19, 36.62], [4.0, 8.09, 35.84], [1.11, 8.06, 35.79], [2.59, 6.64, 35.1], [5.39, 6.65, 35.11], [5.38, 9.34, 34.77], [2.59, 3.95, 34.78], [3.99, 5.41, 34.04], [1.11, 5.39, 34.09], [5.42, 7.87, 33.26], [2.58, 7.8, 33.26], [1.18, 3.9, 32.55], [3.95, 3.91, 32.52], [4.06, 6.59, 32.2], [1.07, 6.59, 32.23], [5.45, 5.14, 31.52], [2.55, 5.22, 31.51], [1.15, 8.05, 30.7], [4.01, 8.13, 30.67], [5.4, 6.64, 29.95], [2.64, 6.66, 29.93], [2.48, 9.31, 29.65], [5.54, 3.92, 29.74], [1.14, 5.42, 29.01], [4.01, 5.27, 29.08], [2.55, 7.95, 28.05], [5.49, 7.83, 28.05], [4.15, 3.92, 27.54], [1.05, 3.94, 27.46], [1.32, 6.5, 27.17], [3.93, 6.51, 27.33], [2.69, 4.98, 26.55], [5.42, 5.24, 26.69], [1.13, 2.78, 40.74], [4.0, 2.55, 40.73], [5.59, 1.36, 40.13], [2.42, 1.37, 40.04], [2.67, 3.96, 39.91], [5.33, 9.35, 39.92], [1.12, 10.67, 39.19], [4.0, 0.06, 39.17], [2.55, 2.56, 38.34], [5.44, 2.43, 38.37], [4.06, 9.3, 37.65], [1.04, 9.29, 37.62], [1.18, 1.22, 37.37], [3.93, 1.24, 37.35], [2.56, 10.48, 36.62], [5.43, 10.56, 36.62], [4.0, 2.72, 35.84], [1.11, 2.69, 35.79], [2.59, 1.27, 35.1], [5.39, 1.29, 35.11], [5.38, 3.97, 34.77], [2.59, 9.32, 34.78], [3.99, 0.05, 34.04], [1.11, 0.02, 34.09], [5.42, 2.51, 33.26], [2.58, 2.43, 33.26], [1.18, 9.27, 32.55], [3.95, 9.28, 32.52], [4.06, 1.22, 32.2], [1.07, 1.23, 32.23], [5.46, 10.48, 31.5], [2.55, 10.56, 31.5], [1.16, 2.65, 30.73], [4.01, 2.73, 30.7], [5.41, 1.25, 29.97], [2.64, 1.27, 29.92], [2.49, 3.94, 29.74], [5.55, 9.29, 29.63], [1.14, 0.05, 28.9], [4.02, 10.65, 28.98], [2.57, 2.58, 28.16], [5.48, 2.42, 28.17], [4.07, 9.34, 27.36], [1.02, 9.36, 27.29], [1.32, 1.24, 27.1], [3.85, 1.18, 27.34], [2.61, 10.53, 26.5], [5.38, 0.13, 26.4]], "relaxed_positions_A": [[4.36, 2.77, 7.43], [1.38, 2.78, 7.43], [0.0, 0.24, 7.34], [5.75, 5.44, 7.26], [5.75, 1.93, 7.93], [2.87, 3.68, 8.53], [0.0, 9.44, 8.59], [5.75, 5.78, 8.8], [5.75, 1.92, 9.61], [5.74, 7.51, 8.98], [1.52, 5.1, 9.51], [4.23, 5.1, 9.51], [1.41, 10.14, 10.03], [4.34, 10.14, 10.03], [2.87, 7.79, 10.06], [2.87, 2.27, 10.12], [2.88, 9.35, 10.61], [5.75, 0.58, 11.2], [2.87, 5.9, 11.04], [2.87, 2.47, 11.75], [2.88, 9.43, 12.26], [2.87, 4.08, 12.13], [4.34, 1.71, 12.38], [1.4, 1.71, 12.38], [4.27, 6.75, 12.54], [1.48, 6.75, 12.55], [0.0, 4.41, 12.69], [0.0, 9.78, 12.69], [0.0, 5.99, 13.18], [2.88, 7.93, 13.76], [0.0, 2.56, 13.76], [0.0, 9.87, 14.35], [0.0, 6.09, 14.84], [0.0, 0.72, 14.84], [1.48, 9.09, 14.95], [4.28, 9.09, 14.95], [1.4, 3.44, 15.18], [4.35, 3.44, 15.18], [2.88, 1.08, 15.29], [2.88, 6.44, 15.29], [2.88, 2.67, 15.78], [0.0, 4.61, 16.37], [2.88, 9.97, 16.37], [2.88, 6.54, 16.95], [2.88, 2.77, 17.45], [2.88, 8.13, 17.45], [4.35, 5.77, 17.56], [1.4, 5.77, 17.56], [4.28, 0.12, 17.78], [1.48, 0.12, 17.78], [0.0, 8.49, 17.89], [0.0, 3.12, 17.9], [0.0, 10.08, 18.39], [2.88, 1.28, 18.97], [0.0, 6.65, 18.97], [0.0, 3.22, 19.56], [-0.02, 10.18, 20.04], [-0.01, 4.8, 20.05], [1.48, 2.46, 20.18], [4.28, 2.44, 20.18], [1.37, 7.48, 20.41], [4.29, 7.49, 20.35], [2.88, 5.1, 20.59], [2.91, 10.54, 20.5], [2.84, 6.71, 21.0], [-0.08, 8.67, 21.53], [2.94, 3.27, 21.66], [2.82, 10.61, 22.15], [2.85, 6.82, 22.66], [2.89, 1.45, 22.72], [4.25, 9.78, 22.81], [1.29, 9.93, 22.62], [4.33, 4.04, 23.33], [1.51, 4.1, 23.09], [0.02, 1.79, 23.05], [5.49, 7.21, 23.02], [0.13, 3.27, 23.81], [2.9, 5.35, 24.2], [5.62, 0.01, 24.13], [-0.04, 7.57, 24.64], [0.71, 2.7, 25.45], [0.8, 9.0, 24.97], [1.33, 6.56, 24.99], [4.11, 7.76, 25.54], [1.09, 8.1, 40.56], [3.96, 7.87, 40.54], [5.54, 6.68, 39.95], [2.38, 6.68, 39.86], [2.63, 9.28, 39.73], [5.29, 3.93, 39.74], [1.08, 5.26, 39.01], [3.96, 5.38, 38.99], [2.51, 7.87, 38.16], [5.4, 7.75, 38.18], [4.02, 3.89, 37.47], [1.0, 3.88, 37.44], [1.14, 6.54, 37.18], [3.89, 6.55, 37.17], [2.52, 5.07, 36.44], [5.38, 5.15, 36.43], [3.95, 8.04, 35.66], [1.07, 8.01, 35.61], [2.55, 6.59, 34.92], [5.35, 6.6, 34.93], [5.34, 9.29, 34.59], [2.55, 3.91, 34.6], [3.95, 5.36, 33.85], [1.07, 5.34, 33.91], [5.38, 7.82, 33.08], [2.53, 7.75, 33.07], [1.14, 3.85, 32.37], [3.9, 3.86, 32.34], [4.01, 6.54, 32.02], [1.03, 6.54, 32.05], [5.41, 5.09, 31.32], [2.51, 5.17, 31.33], [1.1, 7.97, 30.52], [3.96, 8.06, 30.47], [5.32, 6.58, 29.76], [2.62, 6.56, 29.74], [2.42, 9.26, 29.44], [5.5, 3.87, 29.52], [1.08, 5.35, 28.79], [3.95, 5.19, 28.85], [2.47, 7.93, 27.87], [5.4, 7.78, 27.92], [4.16, 3.85, 27.27], [0.98, 3.88, 27.23], [1.29, 6.48, 26.98], [3.83, 6.5, 27.17], [2.64, 4.97, 26.32], [5.34, 5.19, 26.39], [1.09, 2.74, 40.56], [3.96, 2.5, 40.54], [5.54, 1.31, 39.95], [2.38, 1.32, 39.86], [2.63, 3.91, 39.73], [5.29, 9.3, 39.74], [1.08, 10.62, 39.01], [3.96, 0.01, 38.99], [2.51, 2.51, 38.16], [5.4, 2.38, 38.18], [4.02, 9.25, 37.47], [1.0, 9.25, 37.44], [1.14, 1.17, 37.18], [3.89, 1.19, 37.17], [2.52, 10.43, 36.44], [5.38, 10.51, 36.43], [3.95, 2.67, 35.66], [1.07, 2.64, 35.61], [2.55, 1.22, 34.92], [5.35, 1.24, 34.93], [5.34, 3.92, 34.59], [2.55, 9.27, 34.6], [3.95, -0.0, 33.85], [1.07, -0.03, 33.91], [5.38, 2.46, 33.08], [2.53, 2.39, 33.07], [1.14, 9.22, 32.37], [3.9, 9.23, 32.34], [4.01, 1.17, 32.02], [1.03, 1.18, 32.05], [5.41, 10.44, 31.34], [2.52, 10.51, 31.3], [1.11, 2.59, 30.56], [3.96, 2.68, 30.5], [5.33, 1.2, 29.79], [2.64, 1.2, 29.75], [2.4, 3.88, 29.54], [5.49, 9.25, 29.45], [1.09, 0.0, 28.74], [4.0, 10.59, 28.83], [2.51, 2.55, 28.0], [5.44, 2.37, 28.0], [4.03, 9.26, 27.16], [0.94, 9.32, 27.14], [1.21, 1.26, 26.86], [3.73, 1.18, 27.21], [2.5, 10.56, 26.37], [5.28, 0.03, 26.26]], "largest_force_eV_per_A": 0.039}, "notes_on_the_results": {"warnings": ["The interface has rearranged, moving an atom of O in InVO₄ by 1.3 Å. The work includes that, and another search could end elsewhere."]}, "run_times": ["structure search with the learned potential PET-MAD and D3 (180 atoms): 440 s on 16 vCPUs (AMD EPYC).", "r²SCAN+rVV10 potentials and edges of a bulk crystal in our DFT code (12 atoms): 9 s on 16 vCPUs (AMD EPYC).", "HSE06 band edges of a bulk crystal in our DFT code (12 atoms): 11 s on 16 vCPUs (Intel Xeon).", "r²SCAN+rVV10 relaxation of a slab in our DFT code, 5 runs (84 to 180 atoms): 161 to 1,435 s each on 16 vCPUs (AMD EPYC, Intel Xeon).", "r²SCAN+rVV10 single point of a slab in our DFT code, 2 runs (180 atoms): 222 to 245 s each on 60 vCPUs (AMD EPYC).", "r²SCAN+rVV10 single point of a slab in our DFT code, 3 runs (84 to 96 atoms): 100 to 157 s each on 16 vCPUs (AMD EPYC, Intel Xeon)."]}